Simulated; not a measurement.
{"reaction": "Ni(CH2CHCH2)2 + HI → Ni(CH2CHCH2)I + CH3CHCH2", "what": "Protolysis in the gas: the I of HI takes the place of CH2CHCH2 on Ni, and that leaves with its H.", "abbreviations": {"CH2CHCH2": "allyl"}, "about": "One reaction of two uncharged molecules in the gas. The first is a precursor for atomic layer or chemical vapour deposition, a fragment of one or the product of its earlier exchanges, and the other a co-reactant, etchant, by-product or radical that it may meet. Such reactions run where doses overlap, and are only analogues of those on a surface. The reaction was listed by rule, so the same pair may react faster in another way, and its molecules may never have been made. Each is taken as a monomer, though some, such as BH3 and many of Al's, dimerise. Formulas show which atoms are joined, and no multiple bonds.", "method": {"program": "PySCF 2.15.1, in Gaussian basis sets with density fitting. Elements beyond Kr have scalar-relativistic core potentials, and lighter ones no relativity.", "search": "The learned potential OrbMol-v2 searched each molecule's shapes, conformers and spins. It sought the path from random guesses with the bonds half made, and by drawing the free molecules together, and followed each saddle down on both sides. Isomers of one complex are taken to interconvert freely.", "structures": "The lowest few forms of each molecule and the lowest path's saddles were relaxed in ωB97X-D3(BJ), in def2-TZVP with def2-SVP on C and H. So were that path's intermediates, and the reactants' complex and the deepest one where the potential binds them by over 34 kJ/mol, in one whole spin. That functional also gave the harmonic vibrations (by finite differences), the dipoles, the Mayer bond orders and the Hirshfeld charges, whose free atoms are spherical, spin-restricted Hartree–Fock ones.", "energies": "Single points on those structures in def2-TZVPD, with no counterpoise correction. ωB97M-V is the main method, and each molecule has the spin that is lowest in it. Open shells are unrestricted, and so is a singlet saddle, pair's complex or molecule with a partly filled d shell, where ωB97X-D3(BJ) finds that lower. Those states were tested for stability only in that functional, from which the others start. The d⁰ molecules of Cr, Ru and Os were tested too, unless a doubt says otherwise, but are taken as open shells only where all four functionals prefer that by 8 kJ/mol or more, since exact exchange favours it. Other singlet molecules are restricted and untested. r²SCAN has no exact exchange, and usually puts barriers too low. Spin–orbit coupling is left out, but for the levels of free O, OH and halogen atoms, which are from separate first-order PBE0 runs in our DFT code.", "CCSD(T)": "On restricted Hartree–Fock orbitals with a frozen core, in def2-TZVPP, plus MP2's change on going to def2-QZVPP. It isn't extrapolated to a complete basis. Transition metals' outer s and p shells, and the d shells of Ga to Br and In to I, are correlated in these valence bases with no counterpoise correction, which overbinds their saddles and complexes (by up to 26 kJ/mol, or 39%, in a few tests in MP2).", "thermal_terms": "Ideal gases at 1 bar, of rigid rotors with unscaled harmonic vibrations, each in one conformer. The entropy of modes under about 100 cm⁻¹ is damped by Grimme's formula. All the methods share these terms.", "rates": "Transition-state theory from the free reactants over each saddle, with Eckart's tunnelling. That is in series with their meeting, as hard spheres 5 Å across, and with the products' parting, by detailed balance with such a meeting (or for a single product, with its falling apart at kT/h). They're forward rates, in the limit of high pressure, with any complex in a steady state. An error of 10 kJ/mol changes one eightfold at 300 °C. The shared entropies' error can be tenfold too, and isn't in the spread."}, "known_errors": ["Against measurements on small molecules, ωB97M-V missed three of our five marks. Its reaction enthalpies are off by 7 kJ/mol on average (8%) in 27 cases with no transition metal, which passed, and by 20 (24%) in 14 with one, which missed. Its 16 rates of abstraction are off threefold on average, which passed. Its 12 other rates are off twentyfold, and their changes between like cases by 106%, which missed. The worst are its only two of transition metals: Ti(NMe2)4 with NH3 is ten million times too slow, for no known reason, and Fe(CO)4 with H2, which changes spin, 20,000 times too fast. Its 20 activation energies are off by 7 kJ/mol (42%), which missed. In that order CCSD(T), which lacks that Ti case, is off by 6%, 16%, elevenfold, eightfold and 21%. Four more cases have no calculated rate. Nearly all the rates are of silanes and germanes, and none is of Mo, W, Ru, Rh or Ir, nor of an exchange between centres, a silylation, an addition to an oxo or a transfer of O.", "In 47 random cases with a rate, most of them small, a separate search from other random starts gave one over ten times higher in 1 (2%), by 300,000 times, and over ten times lower in 2.", "DFT refines only the potential's lowest saddle for a stage, unless that fails. "], "molecules": {"Ni(CH2CHCH2)2": {"spin": "singlet", "reacting_bonds": ["Ni–C 1.97 Å, order 0.49; summed over that group's 3 donor atoms, 1.75"], "charges_e": ["Ni +0.10"], "dipole_D": 0.0, "symmetry_number": 2}, "HI": {"spin": "singlet", "reacting_bonds": ["H–I 1.61 Å, order 0.99"], "dipole_D": 0.51, "symmetry_number": 1}, "Ni(CH2CHCH2)I": {"spin": "singlet", "other_spins_over_it_kJ_mol": {"triplet": {"ωB97M-V": 23.7, "PW6B95-D3(BJ)": 26.1, "PBE0-D3(BJ)": 21.5, "r²SCAN-D4": 53.1}}, "reacting_bonds": ["Ni–I 2.38 Å, order 1.00"], "charges_e": ["Ni +0.11"], "dipole_D": 5.45, "symmetry_number": 1}, "CH3CHCH2": {"spin": "singlet", "reacting_bonds": ["H–C 1.10 Å, order 0.96"], "dipole_D": 0.39, "symmetry_number": 1}}, "reaction_enthalpy_at_298_K_kJ_mol": {"ωB97M-V": -44.2, "PW6B95-D3(BJ)": -47.4, "PBE0-D3(BJ)": -43.4, "r²SCAN-D4": -29.2, "CCSD(T)": -44.3, "range": "18.2 kJ/mol, 44% of their mean size", "signs": "agree"}, "of_which_zero_point_kJ_mol": 11.6, "reaction_entropy_at_298_K_J_mol_K": 59.0, "ωB97M-V_reaction_free_energy_at_1_bar_kJ_mol": {"100 °C": -65.9, "200 °C": -71.0, "300 °C": -75.8, "400 °C": -80.4}, "paths": [{"whole_spin": "singlet", "tries": 168, "path": "The lowest found. A lower one may exist.", "stages": [{"saddle_between": "the reactants' complex and the products' complex, by descents on the potential, whose saddle is like this one", "imaginary_mode_cm-1": "374i", "enthalpy_over_the_free_reactants_at_298_K_kJ_mol": {"ωB97M-V": 16.4, "PW6B95-D3(BJ)": 11.5, "PBE0-D3(BJ)": -0.6, "r²SCAN-D4": -19.3, "CCSD(T)": -5.3, "range": "35.7 kJ/mol, 336% of their mean size", "signs": "differ"}, "of_which_zero_point_kJ_mol": 4.0, "entropy_at_298_K_J_mol_K": -139.3, "parting": ["Ni–C 1.98 Å, order 0.47; summed over that group's 3 donor atoms, 1.67", "H–I 1.85 Å, order 0.49"], "forming": ["Ni–I 2.66 Å, order 0.52", "H–C 1.87 Å, order 0.14"], "other_bonds_between_the_two": ["Ni–H 1.60 Å, order 0.32"], "charge_on_the_first_reactants_atoms_e": 0.08, "structure_Å": "Ni 0.00 0.00 0.00; C 0.85 1.78 0.60; H 0.65 2.20 1.59; H 0.61 2.43 -0.25; C 1.80 0.76 0.46; H 2.25 0.32 1.35; C 1.87 0.06 -0.77; H 2.47 -0.85 -0.84; H 1.71 0.59 -1.71; C -1.48 -0.41 1.37; H -2.47 -0.53 0.91; H -1.49 0.14 2.32; C -0.53 -1.47 1.21; H 0.22 -1.65 1.99; C -0.37 -2.04 -0.06; H 0.45 -2.74 -0.24; H -1.22 -2.10 -0.75; I -1.54 0.85 -2.00; H -1.44 0.67 -0.16"}], "lowest_complexes_found": [{"what": "the products' complex", "enthalpy_over_the_free_reactants_at_298_K_kJ_mol": {"ωB97M-V": -136.1, "PW6B95-D3(BJ)": -133.5, "PBE0-D3(BJ)": -137.2, "r²SCAN-D4": -134.2, "range": "3.7 kJ/mol, 3% of their mean size", "signs": "agree"}, "entropy_at_298_K_J_mol_K": -122.9, "parting": ["Ni–C 2.11 Å, order 0.48; summed over that group's 3 donor atoms, 0.92", "H–I 3.86 Å, order 0.00"], "forming": ["Ni–I 2.48 Å, order 0.84", "H–C 1.10 Å, order 0.95"], "charge_on_the_first_reactants_atoms_e": 0.24}]}], "rates": {"°C": [100, 200, 300, 400], "log10_rate_constant_cm3_per_molecule_and_s": {"ωB97M-V": [-16.0, -15.4, -14.9, -14.6], "PW6B95-D3(BJ)": [-15.3, -14.8, -14.5, -14.2], "PBE0-D3(BJ)": [-13.6, -13.5, -13.4, -13.3], "r²SCAN-D4": [-11.0, -11.4, -11.7, -11.8], "CCSD(T)": [-13.0, -13.0, -13.0, -12.9], "range": [5.0, 4.0, 3.2, 2.8]}, "ωB97M-V_log10_chance_per_collision": [-6.4, -5.8, -5.4, -5.2], "ωB97M-V_limited_at_300_°C_by": "a saddle", "ωB97M-V_tunnelling_factor_at_the_highest_saddle": [1.1, 1.1, 1.0, 1.0]}, "doubts": ["Some of these results are doubtful; see the notes after them."], "notes_on_the_results": {"doubts": ["CCSD(T) is unsure for Ni(CH2CHCH2)2, whose T1 diagnostic is 0.046.", "CCSD(T) is unsure for Ni(CH2CHCH2)I, whose T1 diagnostic is 0.056."]}, "run_times": ["search over shapes, conformers and spins, with the learned potential OrbMol-v2, 4 runs (2 to 17 atoms): 7 to 75 s each on 4 vCPUs (AMD EPYC, Intel Xeon).", "ωB97X-D3(BJ) relaxations and vibrations, and single points in four functionals, in PySCF, 2 runs (10 to 17 atoms): 743 to 2,500 s each on 8 vCPUs (AMD EPYC, Intel Xeon).", "ωB97X-D3(BJ) relaxations and vibrations, and single points in four functionals, in PySCF, 2 runs (2 to 9 atoms): 11 to 117 s each on 4 vCPUs (AMD EPYC).", "search for a reaction's path, with the learned potential OrbMol-v2, 2 runs (19 atoms): 482 to 533 s each on 16 vCPUs (AMD EPYC, Intel Xeon).", "ωB97X-D3(BJ) saddle search and vibrations, and single points in four functionals, in PySCF (19 atoms): 1,100 s on 8 vCPUs (AMD EPYC).", "ωB97X-D3(BJ) relaxation of a complex, its vibrations, and single points in four functionals, in PySCF (19 atoms): 2,030 s on 8 vCPUs (Intel Xeon).", "CCSD(T) in a triple-zeta basis, and MP2 in that and a quadruple-zeta one, in PySCF, 2 runs (17 to 19 atoms): 2,393 to 10,368 s each on 32 vCPUs (AMD EPYC).", "CCSD(T) in a triple-zeta basis, and MP2 in that and a quadruple-zeta one, in PySCF, 2 runs (2 to 9 atoms): 5 to 78 s each on 4 vCPUs (AMD EPYC, Intel Xeon).", "CCSD(T) in a triple-zeta basis, and MP2 in that and a quadruple-zeta one, in PySCF (10 atoms): 1,264 s on 16 vCPUs (AMD EPYC)."]}